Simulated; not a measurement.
{"formula": "Ba3CuSn3", "space_group": "C2/m", "property": "plasma frequency and Fermi velocity", "method": {"name": "r²SCAN", "program": "The DFT code and BoltzTraP2 26.3.1", "known_error": "In our tests on 28 metals, its plasma frequencies missed the measured ones by 13% in the median and were mostly too high, most of all in the magnets Fe and FeSn, at 1.7 and 2.6 times the measured."}, "notes": ["BoltzTraP2 interpolated the bands from 314 irreducible k-points. The sums over the Fermi surface are at 300 K, without spin–orbit coupling. The plasma frequency is Drude's, unscreened. All electrons are taken to have one mean free path λ, which isn't calculated. Correlations that make electrons heavier are left out."], "caution": "The crystal's structure or ground state is in some doubt; see the notes after the results.", "structure": {"cell": {"a": 12.744, "b": 4.938, "c": 16.751, "beta": 109.19}, "sites": [["Ba", "4i", 0.0493, 0, 0.2738], ["Ba", "4i", 0.1727, 0, 0.5809], ["Ba", "4i", 0.3126, 0, 0.8982], ["Cu", "4i", 0.4165, 0, 0.1286], ["Sn", "4i", 0.0593, 0, 0.9406], ["Sn", "4i", 0.3431, 0, 0.2653], ["Sn", "4i", 0.4624, 0, 0.5753]], "relaxed_in": "r²SCAN", "starting_structure": "a guess, made by putting other elements into a known structure and scaling its cell"}, "values": {"plasma_frequency_eV": 1.64, "rms_fermi_velocity_1e5_m_per_s": 2.85, "resistivity_times_mean_free_path_1e-16_ohm_m2": 57.3, "lowest_plasma_frequency_eV": 0.76, "highest_plasma_frequency_eV": 2.41, "resistivity_times_mean_free_path_along_best_axis_1e-16_ohm_m2": 30.8, "resistivity_times_mean_free_path_along_worst_axis_1e-16_ohm_m2": 212}, "ground_state": {"method": "r²SCAN", "program": "dft", "energy_above_hull_meV_per_atom": 91, "magnetic_order": "none"}, "notes_on_the_results": {"notes": ["The plasma frequency is 2.41 eV along b, 1.30 at 7° from a and 0.76 at 7° from the normal to the ab plane, with a root mean square of 1.64. On their own k-mesh, these sums have 0.45 states per eV and atom at the Fermi level.", "The resistivity times λ is 30.8 × 10⁻¹⁶ Ω m² along b, 66.1 at 4° from a and 212 at 4° from the normal to the ab plane, with a harmonic mean of 57.3.", "The remaining notes are on the crystal's structure and ground state.", "The crystal's relaxation moved far from the starting structure."]}, "run_times": {"this_property": ["r²SCAN single point with band energies, 5 runs (14 atoms, 108 k-points): from 24 s (bands at 43 k-points) to 2.6 min (bands at 320 k-points) on 16 vCPUs (Intel Xeon), summing to 5.2 min.", "BoltzTraP2, band interpolation and Boltzmann transport, 3 runs (14 atoms): from 3 s (5 bands, 43 irreducible k-points) to 3 s (6 bands, 314 irreducible k-points) on 4 vCPUs (AMD EPYC), summing to 9 s.", "Together these used 84 vCPU-minutes."]}}